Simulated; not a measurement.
{"property": "cleavage with guests", "host": "Si", "host_structure": "diamond-cubic", "plane": "(1 1 1)", "guest": "Bi on Si sites", "coverage": "1.95 per nm², which is 1 in 4 of the plane's own cells", "series": ["The cleavage of diamond-cubic Si on (1 1 1), with guests on Si sites, 1 in 4 cells", "The cleavage of diamond-cubic Si on (1 1 1), with Bi on Si sites"], "definition": "The guests lie in an ordered sheet at the cut. The work of separation is the energy to part the crystal at a cut, per unit area, and so is the sum of the two new faces' energies. The rigid one moves the two sides apart with no atom relaxed, and the traction is its slope with the opening. The relaxed work's change for each guest is the guest's energy on the new face less that in the crystal, which is the segregation energy in Rice and Wang's theory of embrittlement. A negative one weakens the crystal. The number of guests is fixed, as in a fast fracture, and every cell is neutral. The relaxed work takes them from their lowest form in the crystal to their lowest on a face, and the rigid one parts the crystal as it has relaxed around them. The rigid values are those of one cut. The cut one layer further along, or one that leaves the guests on the other half, can be weaker. Other defects of the same atoms in the crystal, such as an interstitial guest beside a vacancy, weren't searched, and may be lower. The z axis is the plane's normal, so a slab's upper face is (1 1 1).", "method": "r²SCAN in VASP 6.6.1 (a patched build), on 48 sites that are 18.8 Å thick, in a cell of 7.69 × 7.69 Å at 60°, with about 12.5 Å of vacuum once they're apart. The learned potential PET-MAD ranked the plane's cuts, of which r²SCAN's lowest was taken, and searched the clean faces for a reconstruction in this cell. It then relaxed the guest from the faces' outermost Si sites, and from each sort of Si site in the crystal, in 99 relaxations. r²SCAN relaxed the lowest forms, and every value and structure here is DFT's. In the crystal the plane's lattice and the cell's lean were held, and its height relaxed on the coarser mesh, so the traction at no opening isn't quite zero. Moments were tried with the guest in the crystal and on a face. Proposed forms in which a layer peels off, or a whole dense plane of a clean face slides onto other sites, were left out, since in a metastable crystal they begin another phase. The slab's middle, with 16 of its atoms, was held as in the crystal. The rest was relaxed on 9 k-points, and the energy is on 25 k-points, with Gaussian smearing of 0.1 eV and, where its faces differ, a dipole correction. A relaxation had that only if the slab has a gap and its two vacuum levels differ by over 1 eV. The closed cell has the same points in the plane, and its cut was opened by lengthening its third vector, with fewer points along that as it opens. All values are from plane waves to 600 eV and the PAW datasets Si and Bi_d_GW. Stresses were corrected for the basis's Pulay stress. Moments, parallel on each face, were tried on the atoms that lose bonds, in the rigid cut and in any low slab with a gap under 0.6 eV. A magnetic state is given if it's over 4 meV lower, so where moments are just setting in, a traction can be too high by a few per cent of the peak. PBEsol and r²SCAN+rVV10 repeated the key energies, and the traction at r²SCAN's peak, as single points on its structures, strained to their own lattices, but for r²SCAN+rVV10, which is on r²SCAN's. HSE06 repeated the relaxed work on the unstrained structures and 4 k-points, with r²SCAN's change to the finer mesh added. The other functionals had the starting moments of r²SCAN's magnetic states, and tried no others. Bader's charges are from critic2. Its grid moves them by up to 0.07 e among the perfect crystal's like atoms, whose mean is given. In Si's buckled faces they make the raised atoms positive, though those are usually held to take the electrons, so they aren't a measure of how the dangling bonds are filled. Neighbours are listed out to 2.87 Å, or to 1.22 times the nearest one's distance if that is more, and gaps are those on the k-mesh. There is no spin–orbit coupling, zero-point motion or temperature.", "known_errors": "Values of this sort haven't been checked against measurements. In a few tests, a finer k-mesh, a thicker slab or single points in a second code, our DFT code, moved a guest's change in the relaxed work by about 0.01 eV, or under 1% of its cell's work. A harder search of 9 random cases moved none by over 0.01 eV. Those forms are included, but a face, or a guest on a site, may have a lower one too. The changes in the rigid work and the traction depend far more on the guest's form, and on how it lies to the cut: with N in AlN, two equally low forms give the first as 0.0 and −1.0 eV. ", "doubts": ["Some of these results are doubtful; see the notes after them."], "agreement_on_that_change": "The methods agree on the sign. They span 0.82 eV, or 38% of their mean size.", "change_in_the_relaxed_work_percent": {"r2SCAN": -24.5, "PBEsol": -17.6, "r2SCAN+rVV10": -22.1, "HSE06": -24.8}, "change_in_the_rigid_work_eV_per_guest": {"r2SCAN": -1.77, "PBEsol": -1.67, "r2SCAN+rVV10": -1.74}, "change_in_the_peak_traction_percent": {"r2SCAN": -16.3, "PBEsol": -14.6, "r2SCAN+rVV10": -15.5}, "agreement_on_the_traction's_change": "The methods agree on the sign. They span 1.7 percentage points, or 11% of their mean size.", "relaxed_work_of_separation_J_per_m2": {"with_guests": {"r2SCAN": 2.29, "PBEsol": 2.34, "r2SCAN+rVV10": 2.57, "HSE06": 2.3}, "clean": {"r2SCAN": 3.03, "PBEsol": 2.84, "r2SCAN+rVV10": 3.3, "HSE06": 3.06}}, "peak_traction_GPa": {"with_guests": {"r2SCAN": 18.6, "PBEsol": 18.3, "r2SCAN+rVV10": 19.2}, "clean": {"r2SCAN": 22.2, "PBEsol": 21.4, "r2SCAN+rVV10": 22.7}}, "cut": {"bonds_broken_in_the_cell": "4 Si–Si of 2.36 Å", "outermost_atoms": "4 Si on both faces", "gap_between_its_atomic_planes_ang": 2.36}, "perfect_crystal_r2SCAN": {"space_group": "Fd-3m (227)", "conventional_cell_to_which_the_indices_refer": {"a_ang": 5.44}, "gap_eV": 0.8, "atoms": [{"element": "Si", "neighbours_ang": "4 Si at 2.356", "bader_charge_e": 0.0}]}, "guest_in_the_crystal_r2SCAN": {"distance_from_the_cut's_middle_ang": 1.19, "neighbours_ang": "3 Si at 2.607, 1 Si at 2.641", "bader_charge_e": -0.26, "expansion_along_the_normal_ang": 0.14, "gap_eV": 0.0, "starts_on_the_coarser_mesh": [{"start": "one of the search's", "ended": "as the one given"}, {"start": "a shake of the best", "energy_eV": 0.0}], "structure": {"cell_ang": [[7.693, 0.0, 0.0], [3.847, 6.663, 0.0], [0.0, 0.0, 18.984]], "atoms_ang": ["Si 1.923 1.110 1.471", "Si 3.883 2.242 2.041", "Si 3.861 2.229 4.395", "Si 5.770 3.331 5.200", "Si 5.770 3.331 7.539", "Si 7.693 4.442 8.307", "Si 7.688 4.439 10.659", "Si 9.617 5.552 11.405", "Si 9.617 5.552 13.740", "Si 11.520 6.651 14.564", "Si 11.350 6.553 16.898", "Si 3.840 4.446 1.201", "Si 5.770 5.510 2.041", "Si 5.770 5.536 4.395", "Si 7.695 6.662 5.157", "Si 7.694 6.662 7.519", "Si 9.617 7.773 8.307", "Si 9.617 7.779 10.659", "Si 11.539 8.884 11.457", "Si 11.535 8.886 13.821", "Si 13.463 10.017 14.564", "Si 13.463 10.213 16.898", "Si 15.403 11.095 17.817", "Si 5.770 1.103 1.201", "Si 7.657 2.242 2.041", "Si 7.679 2.229 4.395", "Si 9.617 3.333 5.157", "Si 9.617 3.332 7.519", "Si 11.540 4.442 8.307", "Si 11.545 4.439 10.659", "Si 13.463 5.551 11.457", "Si 13.463 5.546 13.821", "Si 15.407 6.651 14.564", "Si 15.577 6.553 16.898", "Si 17.310 7.791 17.817", "Si 7.700 4.446 1.201", "Si 9.617 5.552 2.001", "Si 9.617 5.552 4.364", "Si 11.538 6.662 5.157", "Si 11.540 6.662 7.519", "Si 13.463 7.773 8.307", "Si 13.463 7.773 10.670", "Si 15.387 8.884 11.457", "Si 15.392 8.886 13.821", "Si 17.310 9.994 14.620", "Si 17.310 9.994 16.981", "Si 19.217 11.095 17.817", "Bi 13.463 7.773 17.815"]}}, "guest_on_a_face_r2SCAN": {"face": "upper", "height_over_the_host's_outermost_atom_ang": 0.77, "neighbours_ang": "3 Si at 2.656", "bader_charge_e": 0.05, "moment_muB": 0.02, "ionisation_energy_of_the_highest_filled_level_which_may_be_a_surface_state_eV": {"upper_face": 4.54, "lower_face": 4.9}, "moment_muB_per_cell": 3.0, "starts_on_the_coarser_mesh": [{"start": "one of the search's", "energy_eV": 0.26, "face": "upper", "height_over_the_host's_outermost_atom_ang": 0.29, "neighbours_ang": "2 Si at 2.662, 1 Si at 2.667"}, {"start": "one of the search's", "energy_eV": 0.46, "face": "upper", "height_over_the_host's_outermost_atom_ang": 0.73, "neighbours_ang": "2 Si at 2.688, 1 Si at 2.740"}, {"start": "a trial of moments", "energy_eV": 0.15, "face": "upper", "height_over_the_host's_outermost_atom_ang": 0.31, "neighbours_ang": "3 Si at 2.663", "moment_muB": 0.01}, {"start": "a trial of moments", "energy_eV": 0.39, "face": "upper", "height_over_the_host's_outermost_atom_ang": 0.72, "neighbours_ang": "2 Si at 2.662, 1 Si at 2.728", "moment_muB": 0.0}, {"start": "a trial of moments on the proposal", "ended": "as the one given"}, {"start": "a trial of moments on the proposal", "energy_eV": 0.4, "face": "upper", "height_over_the_host's_outermost_atom_ang": 0.72, "neighbours_ang": "2 Si at 2.664, 1 Si at 2.722", "moment_muB": 0.0}, {"start": "a shake of the best", "energy_eV": 0.02, "face": "upper", "height_over_the_host's_outermost_atom_ang": 0.76, "neighbours_ang": "3 Si at 2.656", "moment_muB": 0.02}], "structure": {"cell_ang": [[7.693, 0.0, 0.0], [3.847, 6.663, 0.0], [0.0, 0.0, 29.0]], "atoms_ang": ["Si 1.923 0.016 5.844", "Si 3.846 1.128 6.371", "Si 3.847 2.314 9.365", "Si 5.770 3.332 10.245", "Si 5.770 3.331 12.532", "Si 7.693 4.442 13.317", "Si 7.693 4.442 15.672", "Si 9.617 5.552 16.458", "Si 9.615 5.554 18.808", "Si 11.541 6.649 19.591", "Si 11.523 6.667 21.949", "Si 13.433 7.771 22.613", "Si 3.847 3.316 7.149", "Si 5.770 4.705 7.149", "Si 5.770 5.500 9.379", "Si 7.693 6.679 10.084", "Si 7.693 6.663 12.532", "Si 9.617 7.773 13.317", "Si 9.617 7.773 15.672", "Si 11.540 8.883 16.458", "Si 11.542 8.885 18.834", "Si 13.478 10.002 19.589", "Si 13.441 9.980 21.943", "Si 5.770 0.016 5.848", "Si 7.694 1.127 6.371", "Si 7.693 2.313 9.365", "Si 9.617 3.332 10.245", "Si 9.617 3.331 12.532", "Si 11.540 4.442 13.317", "Si 11.540 4.442 15.672", "Si 13.463 5.552 16.458", "Si 13.467 5.554 18.809", "Si 15.389 6.663 19.593", "Si 15.370 6.653 21.969", "Si 17.304 7.769 22.610", "Si 7.693 3.316 7.149", "Si 9.617 4.704 7.149", "Si 9.617 5.500 9.380", "Si 11.540 6.679 10.084", "Si 11.540 6.663 12.532", "Si 13.463 7.773 13.317", "Si 13.463 7.773 15.672", "Si 15.387 8.883 16.458", "Si 15.389 8.881 18.808", "Si 17.300 10.001 19.592", "Si 17.305 9.976 21.950", "Si 19.217 11.079 22.611", "Bi 15.373 11.097 23.387"]}}, "clean_slab_r2SCAN": {"ionisation_energy_of_the_highest_filled_level_which_may_be_a_surface_state_eV": 4.97, "largest_move_from_the_crystal's_sites_ang": 1.62, "gain_over_the_plane's_own_cell_by_reconstructing_J_per_m2": 0.12}, "rigid_opening_with_guests_r2SCAN": {"columns": ["opening_ang", "energy_J_per_m2", "traction_GPa", "gap_eV", "largest_moment_muB"], "rows": ["0 | 0.0 | -0.12 | 0.0 | –", "0.25 | 0.218 | 14.8 | 0.0 | –", "0.45 | 0.557 | 18.3 | 0.0 | –", "0.56 | 0.761 | 18.6 | 0.0 | –", "0.65 | 0.928 | 18.4 | 0.0 | –", "0.9 | 1.37 | 16.7 | 0.0 | –", "1.4 | 2.068 | 11.5 | 0.0 | 0.18", "2.2 | 2.522 | 2.16 | 0.25 | 0.25", "apart | 2.639 | – | 0.3 | 0.26"]}, "rigid_opening_clean_r2SCAN": {"columns": ["opening_ang", "energy_J_per_m2", "traction_GPa", "gap_eV", "largest_moment_muB"], "rows": ["0 | 0.0 | 0.01 | 0.81 | –", "0.25 | 0.252 | 17.1 | 0.78 | –", "0.45 | 0.648 | 21.6 | 0.74 | –", "0.6 | 0.979 | 22.2 | 0.7 | –", "0.65 | 1.09 | 22.2 | 0.68 | –", "0.9 | 1.627 | 20.5 | 0.51 | –", "1.4 | 2.517 | 13.9 | 0.2 | 0.09", "2.2 | 3.052 | 2.63 | 0.53 | 0.24", "apart | 3.193 | – | 0.68 | 0.26"]}, "notes_on_the_results": {"doubts": ["From either of two starts, a single point for r²SCAN's value kept under half the moments of the state that it repeats, so it may be another magnetic state's.", "From either of two starts, a single point for PBEsol's value kept under half the moments of the state that it repeats, so it may be another magnetic state's.", "From either of two starts, a single point for r²SCAN+rVV10's value kept under half the moments of the state that it repeats, so it may be another magnetic state's.", "The clean slab's relaxation reaches its held middle, whose bonds changed by up to 4.2% and whose forces reach 0.6 eV/Å. So a thicker slab may give a lower work."]}, "run_times": ["r²SCAN relaxation of the crystal, in VASP (2 atoms): 70 s on 16 vCPUs (AMD EPYC).", "a search of cuts and their faces on the learned potential PET-MAD (12 atoms): 92 s on 16 vCPUs (AMD EPYC).", "r²SCAN relaxation of a slab, in VASP, 2 runs (12 atoms): 86 to 318 s each on 16 vCPUs (AMD EPYC).", "r²SCAN relaxation of a slab, from a shake, in VASP (12 atoms): 446 s on 16 vCPUs (AMD EPYC).", "a search of faces in a wider cell on the learned potential PET-MAD (48 atoms): 636 s on 16 vCPUs (AMD EPYC).", "r²SCAN relaxation of a slab, in VASP, 8 runs (48 atoms): 457 to 5,655 s each on 32 vCPUs (AMD EPYC).", "r²SCAN trial of moments, in VASP, 2 runs (48 atoms): 333 to 855 s each on 32 vCPUs (AMD EPYC, Intel Xeon).", "r²SCAN relaxation of a slab, from a shake, in VASP, 2 runs (48 atoms): 755 to 1,704 s each on 32 vCPUs (AMD EPYC).", "a search of a guest's sites on the learned potential PET-MAD (48 atoms): 338 s on 16 vCPUs (AMD EPYC).", "r²SCAN single point of the closed cell, in VASP, 5 runs (48 atoms): 81 to 316 s each on 32 vCPUs (AMD EPYC).", "r²SCAN single point of a slab, in VASP, 8 runs (48 atoms): 183 to 4,372 s each on 32 vCPUs (AMD EPYC, Intel Xeon).", "r²SCAN single point of a partly opened cut, in VASP, 14 runs (48 atoms): 260 to 1,893 s each on 32 vCPUs (AMD EPYC, Intel Xeon).", "PBEsol relaxation of the crystal, in VASP (2 atoms): 32 s on 16 vCPUs (AMD EPYC).", "PBEsol single point of the closed cell, in VASP, 2 runs (48 atoms): 170 to 209 s each on 32 vCPUs (AMD EPYC).", "PBEsol single point of a slab, in VASP, 5 runs (48 atoms): 252 to 1,279 s each on 32 vCPUs (AMD EPYC).", "PBEsol single point of a partly opened cut, in VASP, 2 runs (48 atoms): 192 to 332 s each on 32 vCPUs (AMD EPYC).", "r²SCAN+rVV10 single point of the closed cell, in VASP, 2 runs (48 atoms): 170 to 550 s each on 32 vCPUs (AMD EPYC).", "r²SCAN+rVV10 single point of a slab, in VASP, 5 runs (48 atoms): 531 to 2,945 s each on 32 vCPUs (AMD EPYC, Intel Xeon).", "r²SCAN+rVV10 single point of a partly opened cut, in VASP, 2 runs (48 atoms): 389 to 390 s each on 32 vCPUs (AMD EPYC).", "HSE06 single point of the closed cell, in VASP, 2 runs (48 atoms): 252 to 1,005 s each on 32 vCPUs (AMD EPYC).", "HSE06 single point of a slab, in VASP, 3 runs (48 atoms): 743 to 3,473 s each on 32 vCPUs (AMD EPYC, Intel Xeon).", "r²SCAN relaxation of the crystal with its guest, in VASP (48 atoms): 460 s on 32 vCPUs (AMD EPYC).", "r²SCAN relaxation of the crystal with its guest, from a shake, in VASP (48 atoms): 608 s on 32 vCPUs (AMD EPYC)."]}